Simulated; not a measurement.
{"what": "One He atom of 25 eV hits Si(100)-(2×1), with one Cl on each dimer atom, along the normal, as an ion from a plasma would", "aimed_at": "a point 0.1 Å from the highest Si atom", "series": "Other records change one of the energy, the projectile, the angle, the aim and the surface.", "method": "Born–Oppenheimer dynamics on r²SCAN forces from plane-wave PAW DFT in VASP, at a cutoff of 400 eV, with the PAW files Si_GW, H_GW, Cl_h and He_GW, the Γ point, Gaussian smearing of 0.08 eV and no dipole correction. Our script moved the atoms by velocity Verlet, with a varying time step. The slab was relaxed in r²SCAN, to forces of 0.03 eV/Å, and starts at rest, with no thermal or zero-point motion. The He arrives as a neutral atom with 25 eV far from the surface, and stands for an ion that has been neutralised on its way in. The atoms at the slab's back are on weak springs, with friction and a mass of at least 16 daltons, so that they take up the shock as a deep solid would. Atoms over 6.1 Å to the side of the first contact have a weaker friction, which takes up what would have spread sideways, unless the projectile has touched them or they're off their sites. Spin-polarised states are tried as atoms come loose. They're also tried every 70 steps while a bond is broken. From 343 fs on, up to 32 more trials come every four steps while a recoil of B, C, N, O, S, Se, Mo or W that has been torn from its bonds has no moment, or has come back with a high spin (when a lower one is tried), and up to 20 of them every ten steps while a bond is broken and there's no spin. A torn recoil counts as loose. If a trial's state is lower, and the atom or group that gains the moment is loose, that gets the difference back as motion, having been pulled back by too high a state. Otherwise the difference is lost. Whatever comes clear of the slab is taken out of the cell, and its energy is corrected for the rest of its way by calculating it and the slab apart. The run ends 60 fs after the last atom had 1 eV or was on its way out, or at a limit of time or steps. It goes on for up to 510 fs after the hardest collision while a halogen, or a projectile heavier than He, is driven in and most of the energy is potential, since it may then rebound. If a bond has changed, an atom other than H is over 2 Å from its place, or the slab has gained or lost an atom, it's then relaxed with its back held, which is a sudden quench. Any fall to another spin state that VASP made by itself, between trials, counts in the total's error.", "surface": "The slab was cut from the bulk crystal, with 7 atomic layers and an H-capped back. The lowest 2 layers and their H are held. For this impact it was repeated sideways, to 2 times the area and thickened by 2.7 Å of its crystal. The cell is Si₁₄₄Cl₁₆H₃₂, over 236 Å², and 13.6 Å thick. Here only 64 atoms count as its back, and the rest are free.", "known_errors": "This is one trajectory, and no yield or mean. The first collision changes smoothly with the aim and the energy, but what leaves and what damage stays can change wholly with a shift of a few tenths of an Å, as a real surface's vibrations would bring. The surface is undamaged, where one under a plasma is soon disordered. The electrons stay in their ground state, so an ion's neutralisation energy and any heating of the electrons are left out. Along the part of its path that lies no more than 1 Å outside the slab, Lindhard and Scharff's formula puts the projectile's loss to them at 1.7 eV (7% of its energy), which is only a rough guide for so slow an atom. The usual cells' sizes and frictions were tested with the learned potential NEP89 and a ZBL repulsion, on 780 impacts of Ar at 25 to 75 eV on 13 surfaces, against cells of about 800 to 1,500 atoms, which for the amorphous ones were wider but no deeper. The projectile's fate was the same in 97%, and the energy that it kept differed by a mean 0.4% of the impact's. Where either cell lost an atom off its top, both lost as many in about 70%. The counts of broken bonds differed by 28% of their mean. This sort of impact hasn't been checked against measurements.", "depths": "Depths count down from the host's top, which is the highest atom of its own elements in the slab at rest, outside any loose molecule, and are negative above that. Bonds are judged by distance.", "first_atoms_near_the_line_of_flight_in_r²SCAN": [{"atom": "Cl", "depth_Å": -1.93, "off_the_line_by_Å": 0.75, "bonded_to": "1 Si", "its_shortest_bond_Å": 2.06, "Bader_charge_e": -0.73}, {"atom": "Si", "depth_Å": 0.0, "off_the_line_by_Å": 0.1, "bonded_to": "3 Si and 1 Cl", "its_shortest_bond_Å": 2.06, "Bader_charge_e": 0.68}, {"atom": "Si", "depth_Å": 1.21, "off_the_line_by_Å": 1.95, "bonded_to": "4 Si", "its_shortest_bond_Å": 2.35}, {"atom": "Si", "depth_Å": 4.02, "off_the_line_by_Å": 1.18, "bonded_to": "4 Si", "its_shortest_bond_Å": 2.33}], "outcome_in_r²SCAN": "The He is reflected, and keeps 9.60 eV (38.4% of its energy). Nothing else leaves within 541 fs. Once relaxed, atoms of the slab that have moved by over 1 Å: 1 Si and 1 Cl (the deepest began level with the host's top). The furthest move is 2.92 Å. Bonds between its remaining atoms that are broken: 2 Si–Si. New ones: none.", "the_trajectory_in_r²SCAN": {"fs": 541, "steps": 275, "the_projectile's_greatest_depth_Å": 0.15, "its_closest_approaches_Å": {"Cl": 1.1, "Si": 0.93}, "falls_to_a_lower_electronic_state": ["0.10 eV at 163 fs"], "what_came_clear": [{"what": "He", "through": "the top", "clear_after_fs": 63, "kinetic_energy_far_away_eV": 9.6, "degrees_from_the_normal": 20, "turned_by_degrees": 160, "cost_of_the_rest_of_its_way_when_taken_out_eV": 0.0}], "greatest_kinetic_energy_of_one_of_the_slab's_atoms_eV": {"Si": {"in_the_trajectory": 5.63, "from_a_head-on_collision_of_two_free_atoms": 10.92}, "Cl": {"in_the_trajectory": 2.9, "from_a_head-on_collision_of_two_free_atoms": 9.12}}, "where_the_energy_is_at_the_end_eV": {"the_motion_of_all_that_left": 9.6, "the_motion_of_all_that_stayed": 3.11, "potential_energy": 7.65, "taken_up_by_friction": 4.33, "lost_in_changes_of_electronic_state": 0.1, "lost_by_the_total's_error": 0.19}, "some_steps": {"columns": ["fs", "the projectile's depth, Å", "its kinetic energy, eV", "its nearest atom, Å", "the slab's kinetic energy, eV", "the potential energy, eV"], "rows": [[0.4, -4.71, 24.98, "Cl 2.88", 0.0, 0.02], [2.2, -4.06, 24.72, "Cl 2.26", 0.0, 0.27], [4.2, -3.41, 22.64, "Cl 1.66", 0.01, 2.33], [6.3, -2.78, 14.14, "Cl 1.18", 0.24, 10.63], [9.0, -2.26, 14.04, "Cl 1.26", 1.88, 9.07], [11.2, -1.96, 19.73, "Cl 1.86", 2.82, 2.38], [13.4, -1.7, 16.99, "Cl 1.55", 2.95, 4.98], [15.9, -1.38, 9.66, "Cl 1.24", 3.51, 11.81], [26.3, 0.02, 10.38, "Si 1.33", 5.22, 9.25], [29.4, 0.13, 0.61, "Si 0.93", 7.1, 17.25], [38.7, -0.05, 9.3, "Si 2.12", 9.1, 6.51], [49.1, -0.96, 7.42, "Si 1.42", 8.11, 9.27], [61.6, -3.35, 9.58, "Cl 3.02", 6.92, 8.16], [103.4, null, null, null, 3.89, 10.94], [523.4, null, null, null, 2.99, 7.97]]}}, "the_hardest_collision": {"about": "The step with the greatest force on the projectile, before anything had left. Its potential energy counts from the slab at rest and the projectile far away, and is a single point in each method on r²SCAN's structures. ", "fs": 29.4, "depth_Å": 0.13, "nearest_atom": "Si", "distance_Å": 0.93, "the_projectile's_kinetic_energy_eV": 0.61, "potential_energy_eV": {"r²SCAN": 17.25, "r²SCAN+rVV10": 17.2, "PBEsol": 16.91, "RPBE": 17.62}, "the_methods'_spread": "0.71 eV, which is 3% of the impact's energy", "potential_energy_in_tests_eV": {"r²SCAN with a cutoff of 600 eV": 17.2}}, "afterwards": {"about": "The slab was relaxed in r²SCAN to forces of 0.07 eV/Å, which can leave a few tenths of an eV of strain. The lasting energy is that of this slab, and of each atom or group that was taken out, relaxed and at rest, over the untouched slab's and the free projectile's. The other methods' are single points on r²SCAN's structures. One k-point couples the damage to its periodic images, so each method's value includes +0.26 eV, by which a shifted 2×2 mesh changes r²SCAN's on the same structures.", "lasting_energy_eV (negative is downhill)": {"r²SCAN": 3.91, "r²SCAN+rVV10": 3.86, "PBEsol": 3.59, "RPBE": 3.62}, "methods_on_its_sign": "they agree", "starting_places_with_no_like_atom_within_1_Å": "1 Si and 1 Cl", "the_furthest_moves_of_over_1_Å": ["Si from 4.33 0.97 0.00 to 3.28 2.37 2.34", "Cl from 2.13 3.18 1.93 to 1.01 4.28 1.14"]}, "starting_structure": {"about": "36 atoms at and beneath the first contact, relaxed in r²SCAN. All places are in Cartesian Å, with x and y from the aim, and z from the host's top. The line of flight crosses x = y = 0 at z = 0.00.", "cell": [[10.872, 10.872, 0.0], [-10.872, 10.872, 0.0], [0.0, 0.0, 27.6]], "r²SCAN_gap_on_these_k-points_eV": 1.22, "atoms": ["Cl 2.11 -2.23 1.94", "Cl -3.33 3.20 1.94", "Cl 4.82 0.48 1.94", "Cl -0.61 -4.95 1.94", "Cl -0.59 0.46 1.93", "Cl 2.13 3.18 1.93", "Cl -3.31 -2.25 1.93", "Si 1.62 -1.74 0.00", "Si 4.33 0.97 0.00", "Si -1.10 -4.46 0.00", "Si -3.82 3.69 0.00", "Si -0.09 -0.03 0.00", "Si 2.62 2.68 0.00", "Si -2.81 -2.75 0.00", "Si 3.41 -0.82 -1.21", "Si 0.69 -3.54 -1.21", "Si -2.02 4.61 -1.21", "Si -4.74 1.90 -1.21", "Si 0.83 1.76 -1.21", "Si -1.89 -0.96 -1.21", "Si 3.55 4.48 -1.21", "Si -4.61 -3.67 -1.21", "Si -0.60 3.19 -2.45", "Si -3.32 0.47 -2.45", "Si 4.84 -2.25 -2.45", "Si 2.12 -4.96 -2.45", "Si 2.12 0.47 -2.69", "Si -0.59 -2.25 -2.69", "Si -1.96 1.83 -3.84", "Si 0.76 4.54 -3.84", "Si -4.67 -0.89 -3.84", "Si 0.77 -0.89 -4.02", "Si 3.48 1.82 -4.02", "Si -1.95 -3.61 -4.02", "Si -0.62 0.49 -5.29", "Si 2.15 -2.28 -5.29"]}, "run_times": ["r²SCAN relaxation in VASP (192 atoms): 1,309 s on 32 vCPUs (AMD EPYC).", "single points of a free atom or molecule in VASP, in several spin states (r²SCAN), 2 runs (1 atoms): 33 to 42 s each on 16 vCPUs (AMD EPYC).", "a leg of a r²SCAN trajectory in VASP, 7 runs (193 atoms): 5,529 to 7,640 s each on 32 vCPUs (AMD EPYC, Intel Xeon).", "single points in VASP (r²SCAN, r²SCAN+rVV10, PBEsol, RPBE), 3 runs (192 to 193 atoms): 449 to 653 s each on 32 vCPUs (AMD EPYC, Intel Xeon).", "single points of a free atom or molecule in VASP, in several spin states (r²SCAN, r²SCAN+rVV10, PBEsol, RPBE) (1 atoms): 79 s on 16 vCPUs (AMD EPYC).", "r²SCAN relaxation in VASP, after an impact (192 atoms): 3,209 s on 32 vCPUs (AMD EPYC).", "single point in VASP (r²SCAN), 4 runs (192 to 193 atoms): 288 to 911 s each on 32 vCPUs (AMD EPYC, Intel Xeon).", "r²SCAN single point in VASP, with Bader's charges by critic2 (192 atoms): 836 s on 32 vCPUs (Intel Xeon)."]}